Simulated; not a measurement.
{"series": "Thermal ALD on β-Mo₂N(001) from MoF5", "what_changes": "the co-reactant", "about": "These values are gathered from the members' own records, and the series may have further members that aren't given here. A pair of members is compared in the methods that have both. The methods disagree on it if two put it in opposite orders, each by more than any stated margin, and it's otherwise too close to tell if one is within that margin. Signs are counted likewise. A percentage is null where the mean size is within the margin. Agreement between methods doesn't show that they're right.", "quantities": [{"quantity": "the width of the film's window of self-limited growth up to 400 °C, in K (25 for each temperature in it)", "methods_and_checks": ["Our own mean-field simulations of thermal ALD on one face of the film, every 25 °C from 50 to 650 °C, with rate constants from plane-wave DFT: rev-vdW-DF2's structures and vibrations, and each functional's single points. Doses are 10 Pa of the precursor for 2 s and 100 Pa of each co-reactant for 10 s. optB88-vdW is close kin to rev-vdW-DF2, and RPBE has no dispersion, which can give a molecule a false barrier to landing. The model has only the film's own surface and buries free carbon only where a quantity says so, so it can miss the decomposition that ends a real window. It assumes that by-products never return, so that an uphill cycle can run, that a dose of Si or B limits itself, and that just one layer of a compound film can react in a cycle, and mixes freely. It also assumes that H and a co-reactant's own species don't crowd the precursor's, though in DFT's layers they do. Many windows rest on that, so a note gives rev-vdW-DF2's value with shared crowding where it differs. Each cycle has its own list of steps, whose choice can change a carbon-bearing precursor's growth hundreds of times, and decide whether there is any. A full layer can jam, since a step's products need their whole size in it, which can give a false lack of growth. Growth can be very sensitive to those sizes: making one residue 7% smaller cut one cycle's a hundredfold, and giving fragments that differ only in H their own sizes, in place of one, moved some onsets by over 200 K, in several functionals alike. Growth counts as the film's where it's near its composition, the precursor doesn't go on depositing with its residues, and no one foreign solid stays favoured, with over one atom a nm² of its foreign elements on the face, through all the doses (in unlimited growth, the precursor's) of the last cycle, or of most of the last ones where they swing. One usually is after some dose, so a real film may be impure. Growth doesn't count as self-limited where a longer dose of the precursor, or of a co-reactant with Al or Zn, was found to raise the deposit steeply, to several layers. All four functionals put every checked deposition from a halide, a carbonyl or RuO4 too far uphill, by about half of its enthalpy's mean size, so a lack of growth, or etching, may be false even where they agree. This model missed our pass mark against published processes (70% of each outcome right, and temperatures within 50 K, better than guessing their median and 75% in order). So did an earlier version, whose cases guided its changes. It ran at its own doses, on flat faces, and is fitted to no case, but wasn't built blind to any. Growth counted, self-limited or not, at any temperature that the paper tried, unless one foreign solid stayed favoured. The figures are rev-vdW-DF2's. Its new cases are too few for a pass. Of 6 processes that grew the metal, it grew it in 3, but all of those are just old cases with one more dose. In 6 that grew an oxide or a nitride, it grew no metal, but nothing else either. For 7 precursors, its temperatures of decomposition were a mean 219 K from the published ones (42% of the absolute temperature; +162 K with its sign), or 120 K (23%; +40 K) if their carbon can become graphite, against 85 K for guessing their median. Many of the published ones are only upper bounds, and one is disputed. On the old cases, which are no test of the changes, it grew the metal in 19 of the 24 that did (RPBE in 4, and rev-vdW-DF2 in 2 if every adsorbate crowds every other), and wrongly in 3 of the 11 that didn't. It was off by 78 K (16%; +58 K) in 18 lowest reported temperatures of growth, against 47 K for guessing, and by 267 K (50%; +255 K) in 8 of decomposition, or 126 K (24%; +37 K) with graphite, against 86 K. Temperatures outside 50 to 650 °C count as those ends, and without graphite 9 of the 15 precursors didn't decompose below 650 °C. Most of the processes that grew the metal burn the ligands of Ru, Rh or Ir, and none confirms the model's growth from a chloride, or of a silicide or an aluminide. The model also missed our pass mark on published processes for Co, Cu, Ni, Pt, W and four nitrides, with no silicide or aluminide among them. They were listed beforehand, but the model was then changed after runs on closely related cycles, and a few weren't calculated. In rev-vdW-DF2 it grew the metal in 13 of 15 that did (7 if every adsorbate crowds every other, and 4 in RPBE), though two of those were only a Cu precursor's own decomposition. The count stayed at 13 until more of nitrogen's steps were added, which made it 14, but that came after these results had been seen, so the gain is no test. It grew the metal in just 2 of 12 more that had been set aside as poorer tests. It grew a conducting nitride in 2 of 10 that did, and only from 450 °C. Of 28 that gave an oxide, another nitride or nothing, it wrongly grew the conductor in 11 (4 with that crowding), and nothing in 14. With O₂ or O₃ as the only co-reactant, all 12 processes of Co, Cu, Ni and W really gave oxides, but it gave the metal in 7. It was off by a mean 122 K (23% of the absolute temperature; +89 K with its sign) in 11 lowest reported temperatures of growth, most of all on the nitrides, against 79 K for guessing their median. In 11 temperatures of decomposition, many only bounds and none on Cu or Ni, it was off by 264 K (51%; +264 K), or 135 K (26%; +84 K) with graphite, against 66 K. Those figures count as 650 °C the 2 that didn't grow below that, and the 7 that didn't decompose (1 with graphite)."], "members": [{"member": "(CH3)2NNH2", "note": "On a nitride the model has only some of the states through which a real cycle may run, and the metal has to lose its halogens and organic ligands before it joins the film. That can decide the outcome, so a lack of growth may be false. Any metal from the precursor by itself grows at this compound face's rates, though it would soon cover the face, so such growth may be false. MoF4 leaves as fast as its vapour pressure in the model allows at 225 to 300 °C in r²SCAN+rVV10; 200 to 250 °C in optB88-vdW. That rate is an upper bound, and the pressure can be several powers of ten off, so any etching, onset or end of growth there is unsure.", "rev-vdW-DF2": 0.0, "r²SCAN+rVV10": 0.0, "optB88-vdW": 0.0, "RPBE": 0.0}, {"member": "(CH3)3CNH2", "note": "On a nitride the model has only some of the states through which a real cycle may run, and the metal has to lose its halogens and organic ligands before it joins the film. That can decide the outcome, so a lack of growth may be false. Any metal from the precursor by itself grows at this compound face's rates, though it would soon cover the face, so such growth may be false. MoF4 leaves as fast as its vapour pressure in the model allows at 225 to 300 °C in r²SCAN+rVV10; 200 to 250 °C in optB88-vdW. That rate is an upper bound, and the pressure can be several powers of ten off, so any etching, onset or end of growth there is unsure.", "rev-vdW-DF2": 0.0, "r²SCAN+rVV10": 0.0, "optB88-vdW": 0.0, "RPBE": 0.0}, {"member": "H2 and then NH3", "note": "On a nitride the model has only some of the states through which a real cycle may run, and the metal has to lose its halogens and organic ligands before it joins the film. That can decide the outcome, so a lack of growth may be false. In rev-vdW-DF2 a deposit of another composition grows at 350 to 650 °C, which doesn't count as the film. At 350 °C the solids gain 1.0 N for each Mo. Any metal from the precursor by itself grows at this compound face's rates, though it would soon cover the face, so such growth may be false. MoF4 leaves as fast as its vapour pressure in the model allows at 225 to 300 °C in r²SCAN+rVV10; 200 to 250 °C in optB88-vdW. That rate is an upper bound, and the pressure can be several powers of ten off, so any etching, onset or end of growth there is unsure. Near or below the simulated amounts of N*, DFT's layers rebuild the face or react, so their saturation is unsure, and a real face may go on reacting.", "rev-vdW-DF2": 0.0, "r²SCAN+rVV10": 0.0, "optB88-vdW": 0.0, "RPBE": 0.0}, {"member": "N2H4", "note": "On a nitride the model has only some of the states through which a real cycle may run, and the metal has to lose its halogens and organic ligands before it joins the film. That can decide the outcome, so a lack of growth may be false. In rev-vdW-DF2 a deposit of another composition grows at 500 to 650 °C, which doesn't count as the film. At 500 °C the solids gain 1.0 N for each Mo. Any metal from the precursor by itself grows at this compound face's rates, though it would soon cover the face, so such growth may be false. MoF4 leaves as fast as its vapour pressure in the model allows at 225 to 300 °C in r²SCAN+rVV10; 200 to 250 °C in optB88-vdW. That rate is an upper bound, and the pressure can be several powers of ten off, so any etching, onset or end of growth there is unsure. Near or below the simulated amounts of N*, DFT's layers rebuild the face or react, so their saturation is unsure, and a real face may go on reacting.", "rev-vdW-DF2": 0.0, "r²SCAN+rVV10": 0.0, "optB88-vdW": 0.0, "RPBE": 0.0}, {"member": "NH3", "note": "On a nitride the model has only some of the states through which a real cycle may run, and the metal has to lose its halogens and organic ligands before it joins the film. That can decide the outcome, so a lack of growth may be false. In rev-vdW-DF2 a deposit of another composition grows at 500 to 650 °C, which doesn't count as the film. At 500 °C the solids gain 1.0 N for each Mo. Any metal from the precursor by itself grows at this compound face's rates, though it would soon cover the face, so such growth may be false. MoF4 leaves as fast as its vapour pressure in the model allows at 225 to 300 °C in r²SCAN+rVV10; 200 to 250 °C in optB88-vdW. That rate is an upper bound, and the pressure can be several powers of ten off, so any etching, onset or end of growth there is unsure. Near or below the simulated amounts of N*, DFT's layers rebuild the face or react, so their saturation is unsure, and a real face may go on reacting.", "rev-vdW-DF2": 0.0, "r²SCAN+rVV10": 0.0, "optB88-vdW": 0.0, "RPBE": 0.0}, {"member": "NH3 and then H2", "note": "With shared crowding, 75 K. On a nitride the model has only some of the states through which a real cycle may run, and the metal has to lose its halogens and organic ligands before it joins the film. That can decide the outcome, so a lack of growth may be false. In rev-vdW-DF2 a deposit of another composition grows at 375 to 625 °C, which doesn't count as the film. At 375 °C the solids gain 1.0 N for each Mo. Any metal from the precursor by itself grows at this compound face's rates, though it would soon cover the face, so such growth may be false. MoF4 leaves as fast as its vapour pressure in the model allows at 225 to 300 °C in r²SCAN+rVV10; 200 to 250 °C in optB88-vdW. That rate is an upper bound, and the pressure can be several powers of ten off, so any etching, onset or end of growth there is unsure. Near or below the simulated amounts of N*, DFT's layers rebuild the face or react, so their saturation is unsure, and a real face may go on reacting.", "rev-vdW-DF2": 0.0, "r²SCAN+rVV10": 0.0, "optB88-vdW": 0.0, "RPBE": 25.0}], "agreement": {"margin": 25.0, "all methods but RPBE": {"on_each_member's_sign": {"agree": 0, "disagree": 0, "too_close_to_tell": 6}, "on_each_pair's_order": {"agree": 0, "disagree": 0, "too_close_to_tell": 15}}, "all methods": {"on_each_member's_sign": {"agree": 0, "disagree": 0, "too_close_to_tell": 6}, "on_each_pair's_order": {"agree": 0, "disagree": 0, "too_close_to_tell": 15}}, "r²SCAN+rVV10 against rev-vdW-DF2": {"on_each_member's_sign": {"agree": 0, "disagree": 0, "too_close_to_tell": 6}, "on_each_pair's_order": {"agree": 0, "disagree": 0, "too_close_to_tell": 15}, "mean_difference": 0.0, "mean_absolute_difference_as_percent_of_the_mean_size": null, "mean_absolute_difference_in_changes_between_members_as_percent_of_their_mean_size": null}, "optB88-vdW against rev-vdW-DF2": {"on_each_member's_sign": {"agree": 0, "disagree": 0, "too_close_to_tell": 6}, "on_each_pair's_order": {"agree": 0, "disagree": 0, "too_close_to_tell": 15}, "mean_difference": 0.0, "mean_absolute_difference_as_percent_of_the_mean_size": null, "mean_absolute_difference_in_changes_between_members_as_percent_of_their_mean_size": null}, "RPBE against rev-vdW-DF2": {"on_each_member's_sign": {"agree": 0, "disagree": 0, "too_close_to_tell": 6}, "on_each_pair's_order": {"agree": 0, "disagree": 0, "too_close_to_tell": 15}, "mean_difference": 4.17, "mean_absolute_difference_as_percent_of_the_mean_size": null, "mean_absolute_difference_in_changes_between_members_as_percent_of_their_mean_size": null}}}]}